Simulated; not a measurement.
{"series": "Selective deposition: Mo(CO)₆ [hexacarbonylmolybdenum] on a layer of SiMe₃(NMe₂) [(dimethylamino)trimethylsilane] on each surface", "what_changes": "the surface", "about": "These values are gathered from the members' own records, and the series may have further members that aren't given here. A pair of members is compared in the methods that have both. The methods disagree on it if two put it in opposite orders, each by more than any stated margin, and it's otherwise too close to tell if one is within that margin. Signs are counted likewise. A percentage is null where the mean size is within the margin. Agreement between methods doesn't show that they're right.", "quantities": [{"quantity": "the whole precursor's adsorption energy on the full layer, in eV", "methods_and_checks": ["Plane-wave PAW DFT on slabs in the DFT code. Learned potentials proposed the structures, r²SCAN+rVV10 converged them, and any other method is a single point on those. Energies have no zero-point terms. Each member has the fastest of its searched reactions, by transition-state theory at 250 °C and 10 Pa, so the sort can change along the series. A product can fall back until its by-product leaves, or until a further step uses it up, which is assumed to take a second. An H atom that splits off an arriving molecule on a metal is assumed not to return. The layer is one packing in a small periodic cell, on an ideal slab, and a missing molecule repeats in every cell. A real layer has a range of gaps, and boundaries and dirt, and can spread aside to make room. A co-reactant can also change it, as by hydrolysing a silane's remaining ligands. So these numbers don't say whether a real film grows. No barrier in a layer has been checked against a measurement. Forty cases on layers were searched again, from another seed and with twice the effort. In r²SCAN+rVV10, 76 bound states moved by 0.06 eV on average (5% of the binding), and three were lower by 0.2 to 0.9 eV. 126 reactions' tops moved by 0.15 eV (13% of their mean distance from the gas's level): 12 were lower by 0.2 to 1.3 eV, and 14 higher by 0.2 to 1.0. So the fastest rate at 250 °C moved over a hundredfold on 17 of 75 faces. Both searches share their potentials and their rules for sites, and can miss the same path. These are calculated steps on ideal slabs, and no forecast of whether or where a film grows, even where the methods agree. A rule that we built on such steps called 22 of 50 published cases of selective deposition rightly (44%), where always saying “no selectivity” gets 25."], "members": [{"member": "amorphous Al₂O₃ with 7.2 OH per nm²", "r²SCAN+rVV10": -0.63, "rev-vdW-DF2": -0.53, "optB88-vdW": -0.83, "HSE06-D3(BJ)": -0.71, "ωB97M-V": -0.67}, {"member": "amorphous SiO₂ with 4.1 OH per nm²", "rev-vdW-DF2": -0.46, "optB88-vdW": -0.73, "HSE06-D3(BJ)": -0.62, "ωB97M-V": -0.6}, {"member": "bare Mo(110)", "note": "It binds more strongly beyond a barrier to its entry.", "r²SCAN+rVV10": -0.33, "rev-vdW-DF2": -0.26, "optB88-vdW": -0.43}]}, {"quantity": "the energy of the fastest reaction's top on the full layer, from the reactants, in eV", "methods_and_checks": ["Plane-wave PAW DFT on slabs in the DFT code. Learned potentials proposed the structures, r²SCAN+rVV10 converged them, and any other method is a single point on those. Energies have no zero-point terms. Each member has the fastest of its searched reactions, by transition-state theory at 250 °C and 10 Pa, so the sort can change along the series. A product can fall back until its by-product leaves, or until a further step uses it up, which is assumed to take a second. An H atom that splits off an arriving molecule on a metal is assumed not to return. The layer is one packing in a small periodic cell, on an ideal slab, and a missing molecule repeats in every cell. A real layer has a range of gaps, and boundaries and dirt, and can spread aside to make room. A co-reactant can also change it, as by hydrolysing a silane's remaining ligands. So these numbers don't say whether a real film grows. No barrier in a layer has been checked against a measurement. Forty cases on layers were searched again, from another seed and with twice the effort. In r²SCAN+rVV10, 76 bound states moved by 0.06 eV on average (5% of the binding), and three were lower by 0.2 to 0.9 eV. 126 reactions' tops moved by 0.15 eV (13% of their mean distance from the gas's level): 12 were lower by 0.2 to 1.3 eV, and 14 higher by 0.2 to 1.0. So the fastest rate at 250 °C moved over a hundredfold on 17 of 75 faces. Both searches share their potentials and their rules for sites, and can miss the same path. These are calculated steps on ideal slabs, and no forecast of whether or where a film grows, even where the methods agree. A rule that we built on such steps called 22 of 50 published cases of selective deposition rightly (44%), where always saying “no selectivity” gets 25."], "members": [{"member": "amorphous Al₂O₃ with 7.2 OH per nm²", "note": "Mo(CO)₆ → Mo(CO)₅* + CO. Its top is a constrained structure, and no saddle.", "r²SCAN+rVV10": 1.44, "rev-vdW-DF2": 1.79, "optB88-vdW": 1.31, "HSE06-D3(BJ)": 1.53, "ωB97M-V": 1.19}, {"member": "amorphous SiO₂ with 4.1 OH per nm²", "note": "Mo(CO)₆ → Mo(CO)₅* + CO.", "r²SCAN+rVV10": 1.58, "rev-vdW-DF2": 1.81, "optB88-vdW": 1.37, "HSE06-D3(BJ)": 1.59, "ωB97M-V": 1.33}, {"member": "bare Mo(110)", "note": "Mo(CO)₆ → Mo(CO)₅* + CO*. Its top is a constrained structure, and no saddle. Somewhere on its path inhibitors have moved across the face, with no barrier calculated for that.", "r²SCAN+rVV10": 0.28, "rev-vdW-DF2": 0.58, "optB88-vdW": 0.4}]}, {"quantity": "the whole precursor's adsorption energy on the layer with one molecule missing, in eV", "methods_and_checks": ["Plane-wave PAW DFT on slabs in the DFT code. Learned potentials proposed the structures, r²SCAN+rVV10 converged them, and any other method is a single point on those. Energies have no zero-point terms. Each member has the fastest of its searched reactions, by transition-state theory at 250 °C and 10 Pa, so the sort can change along the series. A product can fall back until its by-product leaves, or until a further step uses it up, which is assumed to take a second. An H atom that splits off an arriving molecule on a metal is assumed not to return. The layer is one packing in a small periodic cell, on an ideal slab, and a missing molecule repeats in every cell. A real layer has a range of gaps, and boundaries and dirt, and can spread aside to make room. A co-reactant can also change it, as by hydrolysing a silane's remaining ligands. So these numbers don't say whether a real film grows. No barrier in a layer has been checked against a measurement. Forty cases on layers were searched again, from another seed and with twice the effort. In r²SCAN+rVV10, 76 bound states moved by 0.06 eV on average (5% of the binding), and three were lower by 0.2 to 0.9 eV. 126 reactions' tops moved by 0.15 eV (13% of their mean distance from the gas's level): 12 were lower by 0.2 to 1.3 eV, and 14 higher by 0.2 to 1.0. So the fastest rate at 250 °C moved over a hundredfold on 17 of 75 faces. Both searches share their potentials and their rules for sites, and can miss the same path. These are calculated steps on ideal slabs, and no forecast of whether or where a film grows, even where the methods agree. A rule that we built on such steps called 22 of 50 published cases of selective deposition rightly (44%), where always saying “no selectivity” gets 25."], "members": [{"member": "amorphous Al₂O₃ with 7.2 OH per nm²", "r²SCAN+rVV10": -0.69, "rev-vdW-DF2": -0.5, "optB88-vdW": -0.86, "HSE06-D3(BJ)": -0.75, "ωB97M-V": -0.75}, {"member": "amorphous SiO₂ with 4.1 OH per nm²", "r²SCAN+rVV10": -0.6, "rev-vdW-DF2": -0.5, "optB88-vdW": -0.8, "HSE06-D3(BJ)": -0.69, "ωB97M-V": -0.66}, {"member": "bare Mo(110)", "r²SCAN+rVV10": -5.73, "rev-vdW-DF2": -5.24, "optB88-vdW": -5.03}]}, {"quantity": "the energy of the fastest reaction's top on the layer with one molecule missing, from the reactants, in eV", "methods_and_checks": ["Plane-wave PAW DFT on slabs in the DFT code. Learned potentials proposed the structures, r²SCAN+rVV10 converged them, and any other method is a single point on those. Energies have no zero-point terms. Each member has the fastest of its searched reactions, by transition-state theory at 250 °C and 10 Pa, so the sort can change along the series. A product can fall back until its by-product leaves, or until a further step uses it up, which is assumed to take a second. An H atom that splits off an arriving molecule on a metal is assumed not to return. The layer is one packing in a small periodic cell, on an ideal slab, and a missing molecule repeats in every cell. A real layer has a range of gaps, and boundaries and dirt, and can spread aside to make room. A co-reactant can also change it, as by hydrolysing a silane's remaining ligands. So these numbers don't say whether a real film grows. No barrier in a layer has been checked against a measurement. Forty cases on layers were searched again, from another seed and with twice the effort. In r²SCAN+rVV10, 76 bound states moved by 0.06 eV on average (5% of the binding), and three were lower by 0.2 to 0.9 eV. 126 reactions' tops moved by 0.15 eV (13% of their mean distance from the gas's level): 12 were lower by 0.2 to 1.3 eV, and 14 higher by 0.2 to 1.0. So the fastest rate at 250 °C moved over a hundredfold on 17 of 75 faces. Both searches share their potentials and their rules for sites, and can miss the same path. These are calculated steps on ideal slabs, and no forecast of whether or where a film grows, even where the methods agree. A rule that we built on such steps called 22 of 50 published cases of selective deposition rightly (44%), where always saying “no selectivity” gets 25."], "members": [{"member": "amorphous Al₂O₃ with 7.2 OH per nm²", "note": "Mo(CO)₆ → Mo(CO)₅* + CO.", "r²SCAN+rVV10": 0.6, "rev-vdW-DF2": 0.8, "optB88-vdW": 0.39, "HSE06-D3(BJ)": 0.54}, {"member": "amorphous SiO₂ with 4.1 OH per nm²", "note": "Mo(CO)₆ → Mo(CO)₅* + CO.", "r²SCAN+rVV10": 0.8, "rev-vdW-DF2": 0.95, "optB88-vdW": 0.56, "HSE06-D3(BJ)": 0.74, "ωB97M-V": 0.64}, {"member": "bare Mo(110)", "note": "Mo(CO)₆ → Mo(CO)₅* + CO*. Its top is a constrained structure, and no saddle.", "r²SCAN+rVV10": -5.93, "rev-vdW-DF2": -5.36, "optB88-vdW": -5.19}]}]}